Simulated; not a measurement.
{"formula": "AgAs15", "space_group": "P-1", "property": "orbital make-up of the electronic states", "method": {"name": "r²SCAN+rVV10, with Löwdin's projections of the states", "program": "our DFT code", "known_error": "In our tests on 61 crystals, our DFT code and VASP agreed within 0.05 eV on a centre and 1 point on a share nine times in ten, but another choice of orbitals often changes a share by 10 to 60% of itself, and typically moves a centre by 0.1 eV, or by 0.3 for an early metal's d and 0.7 for a metal's p."}, "notes": ["Our DFT code projects the states on free atoms' orbitals, made orthogonal by Löwdin's method, and our own script averages over energy, so counts and shares are approximate.", "A shell's centre is the mean energy of the middle 80% of its filled states, over all its element's atoms, and its marks are the means around their 10% and 90% points. Its count includes its share of the bonds, so a formally empty shell has one too.", "Energies are from the valence-band top, and states are counted down to −12 eV, or −17 for As 4s and As 4p. A shell may have gaps between its marks, so its centre is a mean and needn't be a level. Weight in a distant band can pull a mark far out, and the centre too.", "The shares of the highest filled and the lowest empty state are means over any states that are degenerate with them. Those within 0.3 eV can differ, since a flatter band nearby can outweigh that state.", "The rest of the states lies in shells that aren't named, such as most elements' outer s, or in no orbital, as between the atoms. Most metals' empty p shells aren't projected on, so their neighbours' counts and shares take in part of that weight."], "caution": "The crystal's structure or ground state is in some doubt; see the notes after the results.", "values": {"filled_shells": {"Ag 4d": {"electrons_per_atom": 9.8, "centre_eV": -4.18, "lower_mark_eV": -4.9, "upper_mark_eV": -2.8}, "As 4s": {"electrons_per_atom": 1.7, "centre_eV": -10.79, "lower_mark_eV": -14.1, "upper_mark_eV": -4.7}, "As 4p": {"electrons_per_atom": 3.2, "centre_eV": -3.58, "lower_mark_eV": -9.3, "upper_mark_eV": -1.1}}, "shares_within_0.3_eV_of_the_valence_band_top_percent": {"As 4p": 86, "As 4s": 6, "Ag 4d": 4, "the rest": 4}, "shares_within_0.3_eV_of_the_conduction_band_bottom_percent": {"As 4p": 78, "As 4s": 14, "Ag 4d": 1, "the rest": 7}, "shares_of_the_highest_filled_state_percent": {"As 4p": 91, "As 4s": 7, "the rest": 2}, "shares_of_the_lowest_empty_state_percent": {"As 4p": 78, "As 4s": 13, "Ag 4d": 1, "the rest": 7}}, "structure": {"cell": {"a": 7.294, "b": 9.621, "c": 11.849, "alpha": 100.77, "beta": 100.16, "gamma": 103.02}, "sites": [["Ag", "2i", 0.1924, 0.2875, 0.0147], ["As", "2i", 0.0286, 0.8417, 0.8521], ["As", "2i", 0.0717, 0.4476, 0.7337], ["As", "2i", 0.1133, 0.6505, 0.1314], ["As", "2i", 0.1239, 0.235, 0.359], ["As", "2i", 0.1713, 0.8244, 0.5684], ["As", "2i", 0.1852, 0.0826, 0.6442], ["As", "2i", 0.1758, 0.5001, 0.4099], ["As", "2i", 0.255, 0.6874, 0.8602], ["As", "2i", 0.2657, 0.0859, 0.8553], ["As", "2i", 0.2637, 0.8866, 0.2731], ["As", "2i", 0.388, 0.5484, 0.1298], ["As", "2i", 0.4248, 0.7699, 0.7145], ["As", "2i", 0.4348, 0.997, 0.1397], ["As", "2i", 0.4741, 0.5656, 0.3386], ["As", "2i", 0.4869, 0.1705, 0.5864]], "relaxed_in": "r²SCAN+rVV10", "starting_structure": "a guess, made by putting other elements into another crystal's structure, and relaxing or resizing it with learned potentials"}, "ground_state": {"method": "r²SCAN+rVV10", "program": "our DFT code", "energy_above_hull_meV_per_atom": 24, "magnetic_order": "none"}, "notes_on_the_results": {"notes": ["The remaining notes are on the crystal's structure and ground state.", "At its size, the gap in r²SCAN+rVV10 is typically 20 to 40% too narrow, by our tests, and can be under half the real one."]}, "run_times": {"this_property": ["Our DFT code, r²SCAN+rVV10 single point with density of states (32 atoms, 60 k-points, 240-point k-mesh for the density of states): 5.5 min on 16 vCPUs (AMD EPYC)."]}}